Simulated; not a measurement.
{"material": "I4₁/amd TiO₂(101) on Fm-3m CaF₂(111)", "family": "junctions of semiconductors and insulators", "design": {"substrate": "CaF2", "film": "TiO2 I4_1/amd", "fit": 1}, "method": "One abrupt interface between two stoichiometric slabs in vacuum, at 0 K, with the film strained to the substrate. Each crystal was relaxed beforehand in r²SCAN+rVV10 in VASP. The learned potential PET-MAD ranked its faces and endings, and with D3 chose the arrangement, and but for a ferromagnet set the film's thinning and inner displacements and each slab's far face, which DFT holds as they are. r²SCAN+rVV10 in our DFT code (PAW, 480 eV, dipole correction) relaxed up to 6 Å on each side of the interface, and the same atoms of each slab alone, for up to three pairs of endings. The values are those of the pair with the highest work of separation less what its two cuts cost in the potential. Band edges are those of the unstrained bulk crystals in HSE06, plus any spin–orbit shift from r²SCAN in VASP, lined up by the atoms' potentials in each slab's middle, and followed to the interface along any field there.", "check_against_measurements": {"summary": "The valence offsets were compared with published measurements on 103 pairs, whatever face was measured, and the conduction offsets on 40, many of them derived from measured gaps. They were 0.91 and 0.93 eV off (root mean square). Half of the valence offsets were within 0.38 eV, but 19 missed by over 1 eV, and the worst by 3.9 eV. Sorted afterwards, those with a face that is said to be made neutral by a partly filled plane, or with a warning of a field, did no better than predicting no change, and those with a gap of over 6 eV were about 1.2 eV off. The work and the dipole are unchecked. About a fifth of the library was added after this comparison: most of its magnets, ordered alloys and semimetals, every crystal of over 24 atoms, and those with Pr, Nd or a noble gas.", "properties": {"valence offset": {"bar": "missed, with a mean error in a change of 0.92 eV, against a bar of 0.35 and 1.76 for predicting no change", "least_change_taken_as_resolved": "0.95 eV"}, "conduction offset": {"bar": "missed, with a mean error in a change of 0.70 eV, against a bar of 0.35 and 1.42 for predicting no change", "least_change_taken_as_resolved": "0.95 eV"}}}, "known_limit": "Our DFT code often warns that a k-mesh, which is shifted off Γ, lacks the crystal's symmetry. For 107 bulk crystals with that warning, the HSE06 gaps were within 0.1 eV of VASP's. Its effect on the slabs is untested.", "warnings": ["Nothing tests whether the two crystals would react, or whether this interface could be grown. Other faces, endings or oxygen contents can give very different values."], "caution": "Some of these results are doubtful; see the notes after them.", "substrate": {"formula": "CaF2", "space_group": "Fm-3m", "lattice_lengths_A": [5.427, 5.427, 5.427], "face": "(111)", "cells_in_the_ending": 1, "outer_planes_before_relaxing": "F, Ca at 0.8 Å, F at 1.6 Å", "hse06_gap_eV": 9.49, "spin_orbit_coupling_included": false, "bare_ionisation_energy_eV": 9.65, "bare_electron_affinity_eV": 0.16}, "film": {"formula": "TiO2", "space_group": "I4_1/amd", "lattice_lengths_A": [3.785, 3.785, 9.516], "face": "(101)", "cells_in_the_ending": 1, "outer_planes_before_relaxing": "O, TiO at 0.8 Å, TiO at 1.5 Å, O at 2.3 Å", "hse06_gap_eV": 3.59, "spin_orbit_coupling_included": false, "bare_ionisation_energy_eV": 8.55, "bare_electron_affinity_eV": 4.96}, "fit": "4 cells of TiO₂(101) on 6 of CaF₂(111), with [010] along [10-1], in 76.5 Å² and 252 atoms; the film is strained by +1.4% and −2.6% in the plane and +0.9% along its normal", "values": {"valence_offset_eV": 2.43, "conduction_offset_eV": -3.47, "work_of_separation_J_per_m2": 0.66, "shortest_distance_across_A": 2.07, "interface_dipole_eV": 1.33, "alignment": "straddling (type I), with the lower conduction edge in TiO₂ and the higher valence edge in TiO₂"}, "standard_errors": {}, "definitions": {"valence_offset_eV": "The film's valence edge less the substrate's.", "conduction_offset_eV": "The film's conduction edge less the substrate's.", "work_of_separation_J_per_m2": "The energy to part the interface into two relaxed slabs, with the film still strained.", "shortest_distance_across_A": "The shortest distance between an atom of the substrate and one of the film.", "interface_dipole_eV": "How far joining raises the film's levels against the substrate's, from where a common vacuum level puts them."}, "search": ["the learned potential PET-MAD, with D3's dispersion, relaxed 32 placings, and has a work of separation of 0.74 J/m² for this one", "CaF₂ ends, before relaxing and in one cell of its face, in F, Ca at 0.8 Å, F at 1.6 Å", "TiO₂ ends, before relaxing and in one cell of its face, in O, TiO at 0.8 Å, TiO at 1.5 Å, O at 2.3 Å"], "other_endings": [], "bonding": "shortest distance across 2.07 Å (Ti–F, the film's atom first); contacts within 1.17 times their covalent radii and 0.7 Å of both atoms' shortest: Ti–F 5.2 per nm² at 2.07–2.15 Å, O–Ca 5.2 per nm² at 2.34–2.59 Å", "structure": {"cell_A": [[3.837, 0.0, 0.0], [0.0, 19.94, 0.0], [0.0, 0.0, 53.76]], "symbols": "F Ca F F Ca F F Ca F F Ca F F Ca F F Ca F F Ca F F Ca F F Ca F F Ca F F Ca F F Ca F F Ca F F Ca F F Ca F F Ca F F Ca F F Ca F F Ca F F Ca F F Ca F F Ca F F Ca F F Ca F F Ca F F Ca F F Ca F F Ca F F Ca F F Ca F F Ca F F Ca F F Ca F F Ca F F Ca F F Ca F O Ti O O Ti O O Ti O O Ti O O Ti O O Ti O O Ti O O Ti O O Ti O O Ti O O Ti O O Ti O O Ti O O Ti O O Ti O O Ti O O Ti O O Ti O O Ti O O Ti O O Ti O O Ti O O Ti O O Ti O O Ti O O Ti O O Ti O O Ti O O Ti O O Ti O O Ti O O Ti O O Ti O O Ti O O Ti O O Ti O O Ti O O Ti O O Ti O O Ti O O Ti O O Ti O O Ti O O Ti O O Ti O O Ti O O Ti O O Ti O", "substrate_atoms": 108, "positions_from_the_learned_potential_A": [[0.0, 0.0, 7.44], [1.92, 1.11, 8.24], [0.0, 2.22, 9.04], [1.92, 1.11, 10.58], [3.83, 2.21, 11.36], [0.0, 19.94, 12.15], [0.0, 2.22, 13.72], [0.0, 0.0, 14.5], [1.92, 1.11, 15.29], [0.0, 0.0, 16.85], [1.92, 1.11, 17.64], [0.0, 2.22, 18.42], [1.96, 1.13, 19.97], [0.08, 2.23, 20.76], [0.04, 0.1, 21.54], [0.25, 2.24, 23.59], [0.2, 19.85, 23.81], [2.32, 0.41, 25.09], [1.92, 3.33, 7.44], [0.0, 4.43, 8.24], [1.92, 5.54, 9.04], [0.0, 4.43, 10.58], [1.92, 5.54, 11.36], [1.92, 3.32, 12.15], [1.92, 5.54, 13.72], [1.92, 3.32, 14.5], [0.0, 4.43, 15.29], [1.92, 3.32, 16.85], [3.84, 4.43, 17.64], [1.92, 5.54, 18.42], [0.08, 4.41, 20.05], [2.02, 5.51, 20.82], [2.03, 3.19, 21.74], [2.21, 5.37, 23.17], [2.17, 3.36, 24.2], [0.6, 4.82, 25.18], [0.0, 6.65, 7.44], [1.92, 7.75, 8.24], [0.0, 8.86, 9.04], [1.92, 7.75, 10.58], [3.83, 8.86, 11.36], [0.0, 6.64, 12.15], [0.0, 8.86, 13.72], [3.84, 6.65, 14.5], [1.92, 7.75, 15.29], [3.84, 6.65, 16.85], [1.92, 7.75, 17.64], [0.0, 8.86, 18.42], [1.96, 7.75, 20.02], [0.01, 8.88, 20.71], [0.13, 6.62, 21.58], [3.77, 8.96, 22.94], [0.14, 6.74, 23.89], [2.05, 7.76, 24.23], [1.92, 9.97, 7.44], [0.0, 11.08, 8.24], [1.92, 12.19, 9.04], [0.0, 11.08, 10.58], [1.92, 12.18, 11.36], [1.92, 9.97, 12.15], [1.92, 12.19, 13.72], [1.92, 9.97, 14.5], [0.0, 11.08, 15.29], [1.92, 9.97, 16.85], [3.84, 11.08, 17.64], [1.92, 12.19, 18.42], [3.8, 11.1, 19.97], [1.84, 12.2, 20.76], [1.88, 10.07, 21.53], [1.67, 12.21, 23.59], [1.72, 9.88, 23.81], [3.43, 10.37, 25.09], [0.0, 13.3, 7.44], [1.92, 14.4, 8.24], [0.0, 15.51, 9.04], [1.92, 14.4, 10.58], [3.83, 15.51, 11.36], [0.0, 13.29, 12.15], [0.0, 15.51, 13.72], [3.84, 13.29, 14.5], [1.92, 14.4, 15.29], [3.84, 13.29, 16.85], [1.92, 14.4, 17.64], [0.0, 15.51, 18.42], [1.84, 14.38, 20.05], [3.73, 15.48, 20.82], [3.72, 13.16, 21.73], [3.54, 15.33, 23.17], [3.58, 13.33, 24.2], [1.31, 14.79, 25.18], [1.92, 16.62, 7.44], [0.0, 17.72, 8.24], [1.92, 18.83, 9.04], [0.0, 17.72, 10.58], [1.92, 18.83, 11.36], [1.92, 16.61, 12.15], [1.92, 18.83, 13.72], [1.92, 16.62, 14.5], [0.0, 17.72, 15.29], [1.92, 16.62, 16.85], [3.84, 17.72, 17.64], [1.92, 18.83, 18.42], [3.8, 17.72, 20.02], [1.91, 18.85, 20.71], [1.79, 16.59, 21.58], [1.98, 18.93, 22.94], [1.77, 16.71, 23.89], [3.7, 17.73, 24.23], [0.96, 13.73, 46.32], [0.96, 15.34, 45.49], [2.88, 15.8, 45.69], [0.96, 17.25, 44.89], [2.88, 17.58, 44.87], [0.96, 14.45, 43.96], [2.88, 17.18, 42.84], [0.96, 13.96, 42.07], [2.88, 14.32, 41.95], [0.96, 15.78, 41.33], [2.89, 16.11, 41.18], [0.96, 12.96, 40.48], [2.88, 15.78, 39.29], [2.88, 17.62, 38.58], [2.88, 12.97, 38.44], [0.96, 14.42, 37.78], [2.89, 14.75, 37.64], [2.88, 16.59, 36.93], [2.88, 14.42, 35.74], [2.88, 16.26, 35.03], [0.96, 16.59, 34.89], [0.96, 13.06, 34.23], [2.89, 13.39, 34.09], [2.88, 15.23, 33.38], [2.88, 13.06, 32.19], [2.88, 14.9, 31.48], [0.97, 15.23, 31.37], [2.88, 16.69, 30.71], [0.97, 17.03, 30.57], [2.94, 13.85, 29.87], [0.99, 16.63, 28.7], [3.06, 13.54, 27.92], [1.1, 13.85, 27.9], [3.04, 15.3, 27.09], [1.12, 15.68, 27.1], [1.12, 17.35, 26.36], [2.88, 18.71, 46.32], [2.88, 0.39, 45.49], [0.96, 0.84, 45.69], [2.88, 2.3, 44.89], [0.96, 2.62, 44.87], [2.88, 19.44, 43.96], [0.96, 2.23, 42.84], [2.88, 18.95, 42.07], [0.96, 19.3, 41.95], [2.88, 0.83, 41.33], [0.97, 1.16, 41.18], [2.88, 17.95, 40.48], [0.96, 0.83, 39.29], [0.96, 2.67, 38.58], [0.96, 17.95, 38.44], [2.88, 19.4, 37.78], [0.97, 19.73, 37.64], [0.96, 1.63, 36.93], [0.96, 19.41, 35.74], [0.96, 1.31, 35.03], [2.88, 1.63, 34.89], [2.88, 18.04, 34.23], [0.97, 18.37, 34.09], [0.96, 0.27, 33.38], [0.96, 18.05, 32.19], [0.96, 19.88, 31.48], [2.85, 0.27, 31.37], [0.92, 1.73, 30.7], [2.87, 2.07, 30.57], [0.91, 18.84, 29.84], [2.73, 1.68, 28.68], [0.9, 18.48, 27.85], [2.77, 18.86, 27.78], [0.78, 0.36, 27.06], [2.71, 0.79, 27.06], [2.72, 2.55, 26.36], [0.96, 3.76, 46.32], [0.96, 5.37, 45.49], [2.88, 5.83, 45.69], [0.96, 7.28, 44.89], [2.88, 7.61, 44.87], [0.96, 4.48, 43.96], [2.88, 7.22, 42.84], [0.96, 3.99, 42.07], [2.88, 4.35, 41.95], [0.96, 5.81, 41.33], [2.89, 6.14, 41.18], [0.96, 3.0, 40.48], [2.88, 5.81, 39.29], [2.88, 7.65, 38.58], [2.88, 3.0, 38.44], [0.96, 4.45, 37.78], [2.89, 4.78, 37.64], [2.88, 6.62, 36.93], [2.88, 4.45, 35.74], [2.88, 6.29, 35.03], [0.96, 6.62, 34.89], [0.96, 3.09, 34.23], [2.89, 3.42, 34.09], [2.88, 5.26, 33.38], [2.88, 3.09, 32.19], [2.88, 4.93, 31.48], [0.94, 5.26, 31.37], [2.87, 6.72, 30.71], [0.94, 7.06, 30.57], [2.81, 3.88, 29.87], [0.93, 6.66, 28.7], [2.7, 3.57, 27.92], [0.81, 3.89, 27.9], [2.71, 5.33, 27.08], [0.79, 5.71, 27.1], [0.8, 7.39, 26.36], [2.88, 8.74, 46.32], [2.88, 10.36, 45.49], [0.96, 10.81, 45.69], [2.88, 12.27, 44.89], [0.96, 12.59, 44.87], [2.88, 9.47, 43.96], [0.96, 12.2, 42.84], [2.88, 8.98, 42.07], [0.96, 9.33, 41.95], [2.88, 10.8, 41.33], [0.97, 11.13, 41.18], [2.88, 7.98, 40.48], [0.96, 10.8, 39.29], [0.96, 12.64, 38.58], [0.96, 7.98, 38.44], [2.88, 9.44, 37.78], [0.97, 9.76, 37.64], [0.96, 11.6, 36.93], [0.96, 9.44, 35.74], [0.96, 11.28, 35.03], [2.88, 11.6, 34.89], [2.88, 8.07, 34.23], [0.97, 8.4, 34.09], [0.96, 10.24, 33.38], [0.96, 8.08, 32.19], [0.96, 9.91, 31.48], [2.9, 10.24, 31.37], [0.99, 11.7, 30.71], [2.89, 12.03, 30.57], [1.0, 8.87, 29.83], [3.02, 11.65, 28.68], [1.03, 8.51, 27.85], [2.98, 8.89, 27.78], [1.14, 10.33, 27.06], [3.04, 10.76, 27.06], [3.03, 12.52, 26.36]], "relaxed_positions_A": [[0.0, 0.0, 7.44], [1.92, 1.11, 8.24], [0.0, 2.22, 9.04], [1.92, 1.11, 10.58], [3.83, 2.21, 11.36], [0.0, 19.94, 12.15], [0.0, 2.22, 13.72], [0.0, 0.0, 14.5], [1.92, 1.11, 15.29], [0.0, 0.0, 16.85], [1.92, 1.11, 17.64], [0.0, 2.22, 18.42], [1.96, 1.13, 19.95], [0.08, 2.23, 20.78], [0.04, 0.1, 21.51], [0.25, 2.25, 23.51], [0.22, 19.87, 23.81], [2.32, 0.43, 25.05], [1.92, 3.33, 7.44], [0.0, 4.43, 8.24], [1.92, 5.54, 9.04], [0.0, 4.43, 10.58], [1.92, 5.54, 11.36], [1.92, 3.32, 12.15], [1.92, 5.54, 13.72], [1.92, 3.32, 14.5], [0.0, 4.43, 15.29], [1.92, 3.32, 16.85], [3.84, 4.43, 17.64], [1.92, 5.54, 18.42], [0.07, 4.41, 20.02], [2.02, 5.51, 20.84], [2.03, 3.21, 21.68], [2.23, 5.35, 23.15], [2.18, 3.36, 24.21], [0.6, 4.81, 25.14], [0.0, 6.65, 7.44], [1.92, 7.75, 8.24], [0.0, 8.86, 9.04], [1.92, 7.75, 10.58], [3.83, 8.86, 11.36], [0.0, 6.64, 12.15], [0.0, 8.86, 13.72], [3.84, 6.65, 14.5], [1.92, 7.75, 15.29], [3.84, 6.65, 16.85], [1.92, 7.75, 17.64], [0.0, 8.86, 18.42], [1.95, 7.74, 20.0], [0.0, 8.87, 20.72], [0.13, 6.63, 21.57], [3.76, 8.97, 22.92], [0.12, 6.75, 23.9], [2.03, 7.77, 24.15], [1.92, 9.97, 7.44], [0.0, 11.08, 8.24], [1.92, 12.19, 9.04], [0.0, 11.08, 10.58], [1.92, 12.18, 11.36], [1.92, 9.97, 12.15], [1.92, 12.19, 13.72], [1.92, 9.97, 14.5], [0.0, 11.08, 15.29], [1.92, 9.97, 16.85], [3.84, 11.08, 17.64], [1.92, 12.19, 18.42], [3.8, 11.1, 19.95], [1.84, 12.2, 20.78], [1.88, 10.07, 21.51], [1.66, 12.22, 23.51], [1.7, 9.9, 23.81], [3.43, 10.39, 25.05], [0.0, 13.3, 7.44], [1.92, 14.4, 8.24], [0.0, 15.51, 9.04], [1.92, 14.4, 10.58], [3.83, 15.51, 11.36], [0.0, 13.29, 12.15], [0.0, 15.51, 13.72], [3.84, 13.29, 14.5], [1.92, 14.4, 15.29], [3.84, 13.29, 16.85], [1.92, 14.4, 17.64], [0.0, 15.51, 18.42], [1.84, 14.38, 20.02], [3.74, 15.48, 20.84], [3.73, 13.18, 21.68], [3.53, 15.32, 23.15], [3.57, 13.33, 24.21], [1.31, 14.78, 25.15], [1.92, 16.62, 7.44], [0.0, 17.72, 8.24], [1.92, 18.83, 9.04], [0.0, 17.72, 10.58], [1.92, 18.83, 11.36], [1.92, 16.61, 12.15], [1.92, 18.83, 13.72], [1.92, 16.62, 14.5], [0.0, 17.72, 15.29], [1.92, 16.62, 16.85], [3.84, 17.72, 17.64], [1.92, 18.83, 18.42], [3.8, 17.71, 20.0], [1.92, 18.84, 20.72], [1.79, 16.6, 21.57], [1.99, 18.94, 22.92], [1.8, 16.71, 23.9], [3.73, 17.74, 24.15], [0.96, 13.73, 46.31], [0.96, 15.34, 45.48], [2.88, 15.8, 45.68], [0.96, 17.25, 44.88], [2.88, 17.58, 44.86], [0.96, 14.45, 43.94], [2.88, 17.19, 42.83], [0.96, 13.96, 42.06], [2.88, 14.32, 41.94], [0.96, 15.78, 41.31], [2.88, 16.11, 41.17], [0.96, 12.97, 40.47], [2.88, 15.78, 39.27], [2.88, 17.62, 38.57], [2.88, 12.97, 38.43], [0.96, 14.42, 37.77], [2.88, 14.75, 37.62], [2.88, 16.59, 36.92], [2.88, 14.42, 35.72], [2.88, 16.26, 35.02], [0.96, 16.59, 34.88], [0.96, 13.06, 34.22], [2.88, 13.39, 34.07], [2.88, 15.23, 33.37], [2.88, 13.06, 32.18], [2.88, 14.9, 31.47], [0.97, 15.23, 31.34], [2.88, 16.69, 30.69], [0.97, 17.03, 30.56], [2.93, 13.84, 29.85], [0.98, 16.63, 28.67], [3.04, 13.54, 27.91], [1.09, 13.85, 27.87], [3.03, 15.29, 27.05], [1.1, 15.69, 27.09], [1.11, 17.35, 26.32], [2.88, 18.71, 46.31], [2.88, 0.39, 45.48], [0.96, 0.85, 45.68], [2.88, 2.3, 44.88], [0.96, 2.62, 44.86], [2.88, 19.44, 43.94], [0.96, 2.23, 42.83], [2.88, 18.95, 42.06], [0.96, 19.3, 41.94], [2.88, 0.83, 41.31], [0.97, 1.16, 41.17], [2.88, 17.95, 40.47], [0.96, 0.83, 39.27], [0.96, 2.67, 38.57], [0.96, 17.95, 38.43], [2.88, 19.41, 37.77], [0.97, 19.73, 37.62], [0.96, 1.63, 36.92], [0.96, 19.41, 35.72], [0.96, 1.31, 35.02], [2.88, 1.64, 34.88], [2.88, 18.04, 34.22], [0.97, 18.37, 34.07], [0.96, 0.27, 33.37], [0.96, 18.05, 32.18], [0.96, 19.88, 31.47], [2.85, 0.26, 31.34], [0.92, 1.73, 30.69], [2.86, 2.07, 30.57], [0.92, 18.83, 29.81], [2.74, 1.68, 28.66], [0.91, 18.48, 27.83], [2.78, 18.85, 27.74], [0.79, 0.35, 27.03], [2.72, 0.8, 27.05], [2.75, 2.54, 26.33], [0.96, 3.76, 46.31], [0.96, 5.37, 45.48], [2.88, 5.83, 45.68], [0.96, 7.28, 44.88], [2.88, 7.61, 44.86], [0.96, 4.48, 43.94], [2.88, 7.22, 42.83], [0.96, 3.99, 42.06], [2.88, 4.35, 41.94], [0.96, 5.81, 41.31], [2.88, 6.14, 41.17], [0.96, 3.0, 40.47], [2.88, 5.82, 39.27], [2.88, 7.65, 38.57], [2.88, 3.0, 38.43], [0.96, 4.45, 37.77], [2.88, 4.78, 37.62], [2.88, 6.62, 36.92], [2.88, 4.45, 35.72], [2.88, 6.29, 35.02], [0.96, 6.62, 34.88], [0.96, 3.09, 34.22], [2.88, 3.42, 34.07], [2.88, 5.26, 33.37], [2.88, 3.09, 32.18], [2.88, 4.93, 31.47], [0.95, 5.26, 31.34], [2.87, 6.72, 30.69], [0.95, 7.06, 30.56], [2.82, 3.87, 29.85], [0.94, 6.66, 28.67], [2.72, 3.57, 27.91], [0.83, 3.88, 27.87], [2.73, 5.32, 27.05], [0.81, 5.72, 27.09], [0.81, 7.38, 26.32], [2.88, 8.74, 46.31], [2.88, 10.36, 45.48], [0.96, 10.82, 45.68], [2.88, 12.27, 44.88], [0.96, 12.59, 44.86], [2.88, 9.47, 43.94], [0.96, 12.2, 42.83], [2.88, 8.98, 42.06], [0.96, 9.33, 41.94], [2.88, 10.8, 41.31], [0.97, 11.13, 41.17], [2.88, 7.98, 40.47], [0.96, 10.8, 39.27], [0.96, 12.64, 38.57], [0.96, 7.98, 38.43], [2.88, 9.44, 37.77], [0.97, 9.76, 37.62], [0.96, 11.6, 36.92], [0.96, 9.44, 35.72], [0.96, 11.28, 35.02], [2.88, 11.6, 34.88], [2.88, 8.07, 34.22], [0.97, 8.4, 34.07], [0.96, 10.24, 33.37], [0.96, 8.08, 32.18], [0.96, 9.91, 31.47], [2.9, 10.23, 31.34], [0.99, 11.7, 30.69], [2.89, 12.04, 30.57], [1.0, 8.86, 29.81], [3.01, 11.64, 28.66], [1.02, 8.51, 27.83], [2.97, 8.88, 27.73], [1.13, 10.32, 27.03], [3.03, 10.77, 27.05], [3.01, 12.51, 26.33]], "largest_force_eV_per_A": 0.043}, "notes_on_the_results": {"warnings": ["The slab of TiO₂ carries a field, by which its levels are put 0.19 eV lower at the interface than in its middle. The values are less sure for that."]}, "run_times": ["structure search with the learned potential PET-MAD and D3 (252 atoms): 795 s on 16 vCPUs (AMD EPYC).", "r²SCAN+rVV10 potentials and edges of a bulk crystal in our DFT code, 2 runs (3 to 6 atoms): 7 to 9 s each on 16 vCPUs (Intel Xeon).", "HSE06 band edges of a bulk crystal in our DFT code, 2 runs (3 to 6 atoms): 5 to 8 s each on 16 vCPUs (AMD EPYC, Intel Xeon).", "r²SCAN+rVV10 relaxation of a slab in our DFT code, 3 runs (108 to 252 atoms): 101 to 1,152 s each on 16 vCPUs (AMD EPYC, Intel Xeon).", "r²SCAN+rVV10 single point of a slab in our DFT code (252 atoms): 202 s on 60 vCPUs (AMD EPYC).", "r²SCAN+rVV10 single point of a slab in our DFT code, 2 runs (108 to 144 atoms): 82 to 152 s each on 16 vCPUs (AMD EPYC, Intel Xeon)."]}